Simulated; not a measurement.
{"subject": "A substitution in water: the Si–O bond of Si(SiH₃)₃–OH, attacked in water by H₃O⁺ (hydrolysis), with 3 further water molecules", "context": "The cluster is a free molecule that stands for one site of silicon, with no lattice to hold it. The etchant is met in acid baths. Clusters and etchants are crossed systematically, so this needn't be a workable etch, and one step's rate isn't a film's etch rate.", "cluster_smiles": "[SiH3][Si:1]([SiH3])([SiH3])[OH:2]", "etchant_smiles": "[OH3+:3]", "numbered_atoms": "1 is the centre, 2 leaves it, and 3 or an atom like it attacks. Protons on N, O, S and halogens are free to move, so the names are of the starting forms.", "total_charge": 1, "method": {"search": "A learned potential (OrbMol-v2), with a correction for the solvent that we fitted to DFT, searched at random for the complexes, intermediates and saddles, with protons passing directly or by way of the other molecules. It kept only paths on which the named etchant breaks the named bond, though a water may bind the centre too, and which leave the cluster's other bonds whole. So an attack by another of the molecules, on another bond or on a capping group may be faster. Most of that search ran on a quicker network that we taught to copy the potential, which then refined the lowest. All structures are closed shells, so no path by way of radicals, or of the solid's own electrons and holes, was searched.", "structures_and_vibrations": "B3LYP-D4 in PySCF, in a C-PCM continuum of water with SMD's radii (but at least 2 Å for metals), then converged the lowest candidates, followed each saddle downhill to both its ends by relaxations in short steps, and gave the vibrations, by differences of its forces. Its basis is def2-SVP on H to F, and def2-TZVP on heavier atoms without the main groups' f functions, with diffuse functions on N, chalcogens and halogens. Every structure, vibration and energy here is from DFT or beyond. ", "energies": "Final energies are single points by PySCF, in the def2-TZVPD basis with density fitting, in SMD's continuum of water at 25 °C, with SMD18's radii for Br and I and at least 2 Å for each metal. Elements past Kr have def2's scalar-relativistic core potentials, and there is no other relativity, no spin–orbit coupling and no counterpoise correction. The second continuum is C-PCM, with 1.2 times the van der Waals radii (1.32 Å for H, and at least 2.4 Å for metals) and no surface tensions. The values in a vacuum are on the same structures. There most ions with two or more negative charges don't bind their last electrons, which only the basis holds in. CCSD(T) is a composite estimate of its basis limit in a vacuum, with ωB97M-V's solvation energy added: Hartree–Fock in quadruple zeta, MP2's correlation extrapolated from triple and quadruple zeta (both by PySCF), and Psi4's DLPNO-CCSD(T) less its local MP2 in triple zeta, with its normal cut-offs, but for a tight one on pairs and looser ones on triples. The bases are jun-cc-pV(n+d)Z for H, B to F and Al to Cl, cc-pwCVnZ for the d block, and aug-cc-pwCVnZ less its highest diffuse shell for the heavier p block, with core potentials from Cu on. The d block's outer cores and the heavier p block's d shells are correlated, and other cores are frozen. On 14 small reactions of ours, the local approximation was 0.014 eV (0.6% of their mean size) from canonical CCSD(T) on average, and at most 0.04 eV (3%), and bound every complex a little too weakly.", "charges_and_bond_orders": "Charges, Wiberg's bond orders (both in intrinsic atomic orbitals) and frontier levels are ωB97M-V's in SMD. Atoms are numbered by their lines in that point's own structure, and angles are in degrees.", "free_energies": "A free energy adds to each method's energy the zero-point and thermal terms of a rigid rotor and harmonic oscillator, with Grimme's free-rotor entropy for soft modes, at 1 mol/L. Each state is the lowest arrangement that was found for it, with no symmetry number or entropy of conformers, so values are for one bond. Changes of conformer and of hydrogen bonds, the moves of protons away from an intermediate's centre or within the reactants' and products' complexes, and a metal's uptake of water are all taken to be fast.", "barriers_and_rates": "The barrier is the largest rise in free energy along the path, from the separate reactants, their complex, or any intermediate that is reached before that rise's top. B3LYP-D4, with estimated thermal terms, judges which minima off the path are so reached. But where such a minimum seemed deep enough to raise the barrier, and its way in lay within about 30 kJ/mol of that top, ωB97M-V at 25 °C settles it for all methods. Every method's barrier is along the path that is lowest by ωB97M-V, which needn't be its own lowest. Rates are Eyring's, with no tunnelling or recrossing. The continuum is that of pure water at 25 °C at every temperature, which is a rough stand-in for a hot or concentrated bath, and its own entropy is counted in the energy. Bringing molecules together costs a gas's entropy here, so a barrier from the separate reactants probably grows too fast with temperature, by roughly 15 kJ/mol in 100 K, and these rates give no reliable activation energy."}, "known_errors": "These calculations missed their check against measurements, in every method. On 31 measured rates of molecules in water, ωB97M-V's barriers are 13 kJ/mol (17%) off on average, which is over a hundredfold in rate. It orders 49 of 53 clearly different pairs of molecules' rates rightly, but its differences are about as far off as the measured ones are large. Against 19 etch rates of Si, Ge and their compounds, each taken as one site's barrier, it's 27 kJ/mol (30%) off, and orders only 16 of 21 clear pairs rightly, so it doesn't predict selectivities. Its 22 activation energies are 30 kJ/mol (51%) too low on average. No molecule tested an oxidation, fluoride's attack on Si, or any bond of Si or Ge but Si–O, and nothing tested HfO₂, ZrO₂, a low-k film or any III–V compound but AlN. For Si–O bonds, ωB97M-V's barriers are 13 kJ/mol (19%) too high on average for four methylsiloxanes with H₃O⁺ and OH⁻, but 30 (30%) too low against six etch rates of silica. H₃O⁺ has to stay beside the bond, and one of its own few waters attacks, so its barrier is probably higher than in a bath. Water's own path also runs in such a bath, so a barrier above water's doesn't mean that this etchant slows the step. In our own tests, three new searches in place of the one, with an earlier and less thorough way of following them up, moved 102 barriers by 4 kJ/mol (6%) on average, 13 of them by over 10, and by at most 26. Converging and vibrating the structures again in a triple-zeta basis on every atom moved 21 smaller cases' barriers by 1.2 kJ/mol (1.4%) on average, and by at most 4. The forces leave out the grid's response. Adding it, on a finer grid, moved 34 structures' free energies by 0.3 kJ/mol on average (0.4% of a typical barrier), and by at most 3.", "separate_reactants": {"about": "The zero of every level is the cluster alone at 1 mol/L, and the etchant together with its waters at 1 mol/L, each in the continuum.", "cluster": {"centre": "Si2", "centre's_charge": 0.52, "centre's_neighbours": [{"atoms": "Si2–O1", "group": "OH, which leaves", "length_ang": 1.682, "bond_order": 0.74, "charge": -0.9, "hydrogen_bonds_accepted": 0}, {"atoms": "Si2–Si3", "group": "SiH₃", "length_ang": 2.348, "bond_order": 0.97, "charge": 0.39, "angle_from_the_leaving_atom": 106}, {"atoms": "Si2–Si4", "group": "SiH₃", "length_ang": 2.355, "bond_order": 0.95, "charge": 0.36, "angle_from_the_leaving_atom": 111}, {"atoms": "Si2–Si5", "group": "SiH₃", "length_ang": 2.355, "bond_order": 0.95, "charge": 0.36, "angle_from_the_leaving_atom": 111}], "highest_filled_eV": -9.275, "lowest_empty_eV": 0.667}, "etchant_with_its_waters": {"molecules": "H₃O⁺ + 3 H₂O", "highest_filled_eV": -12.24, "imaginary_modes_counted_as_real_per_cm": ["30i"]}}, "mechanism": "associative: the centre takes a new group, and the bond breaks afterwards", "lowest_path_found": [{"point": "the reactants' complex", "molecules": "Si₄H₁₀O + H₃O⁺ + 3 H₂O", "energy_without_thermal_terms_by_ωB97M-V_kJ_per_mol": -34.0, "centre": "Si2", "centre's_charge": 0.48, "centre's_neighbours": [{"atoms": "Si2–O5", "group": "OH, which leaves", "length_ang": 1.691, "bond_order": 0.71, "charge": -0.86, "hydrogen_bonds_accepted": 1}, {"atoms": "Si2–Si1", "group": "SiH₃", "length_ang": 2.354, "bond_order": 0.96, "charge": 0.38, "angle_from_the_leaving_atom": 110}, {"atoms": "Si2–Si3", "group": "SiH₃", "length_ang": 2.348, "bond_order": 0.98, "charge": 0.4, "angle_from_the_leaving_atom": 106}, {"atoms": "Si2–Si4", "group": "SiH₃", "length_ang": 2.355, "bond_order": 0.96, "charge": 0.36, "angle_from_the_leaving_atom": 109}]}, {"point": "held point 1", "what": "No clearly lower saddle was found for this part, in which Si2–O7 forms. So B3LYP-D4 held that bond at a series of lengths, and relaxed each structure from its neighbour, starting from an arrangement that the learned potential had searched for. All of that scan lies under a minimum with the bond whole, in another arrangement, so this is that minimum, with the bond held. Any barrier between the two arrangements isn't counted.", "scan's_lengths_ang": [1.97, 1.97, 2.13, 2.28, 2.44, 2.6], "scan's_B3LYP-D4_energies_above_a_minimum_with_the_bond_whole_kJ_per_mol": [-2.6, -2.8, -6.8, -9.1, -10.7, -10.9], "free_energy_at_25_C_kJ_per_mol": {"ωB97M-V": 68.7, "PBE0-D3(BJ)": 78.4, "r²SCAN-D4": 79.5, "LC-ωPBE-D3(BJ)": 72.7, "CCSD(T)": 79.9, "ωB97M-V in C-PCM": 66.8}, "energy_without_thermal_terms_by_ωB97M-V_kJ_per_mol": -3.1, "note": "By ωB97M-V, with the thermal terms, it lies under a neighbouring minimum, and so is no barrier from that side.", "centre": "Si2", "centre's_charge": 0.37, "centre's_neighbours": [{"atoms": "Si2–O5", "group": "OH₂, which leaves", "length_ang": 2.181, "bond_order": 0.27, "charge": -0.72, "hydrogen_bonds_accepted": 0}, {"atoms": "Si2–Si1", "group": "SiH₃", "length_ang": 2.356, "bond_order": 0.97, "charge": 0.43, "angle_from_the_leaving_atom": 83}, {"atoms": "Si2–Si3", "group": "SiH₃", "length_ang": 2.348, "bond_order": 0.98, "charge": 0.43, "angle_from_the_leaving_atom": 90}, {"atoms": "Si2–Si4", "group": "SiH₃", "length_ang": 2.357, "bond_order": 0.97, "charge": 0.41, "angle_from_the_leaving_atom": 87}, {"atoms": "Si2–O7", "group": "OH₂", "length_ang": 1.953, "bond_order": 0.41, "charge": -0.7, "hydrogen_bonds_accepted": 0, "angle_from_the_leaving_atom": 174}]}, {"point": "intermediate 1", "what": "an adduct", "molecules": "Si₄H₁₃O₂⁺ + 3 H₂O", "free_energy_at_25_C_kJ_per_mol": {"ωB97M-V": 69.6, "PBE0-D3(BJ)": 79.3, "r²SCAN-D4": 80.4, "LC-ωPBE-D3(BJ)": 73.6, "CCSD(T)": 80.8, "ωB97M-V in C-PCM": 67.7}, "energy_without_thermal_terms_by_ωB97M-V_kJ_per_mol": -3.1, "centre": "Si2", "centre's_charge": 0.37, "centre's_neighbours": [{"atoms": "Si2–O5", "group": "OH₂, which leaves", "length_ang": 2.181, "bond_order": 0.27, "charge": -0.72, "hydrogen_bonds_accepted": 0}, {"atoms": "Si2–Si1", "group": "SiH₃", "length_ang": 2.356, "bond_order": 0.97, "charge": 0.43, "angle_from_the_leaving_atom": 83}, {"atoms": "Si2–Si3", "group": "SiH₃", "length_ang": 2.348, "bond_order": 0.98, "charge": 0.43, "angle_from_the_leaving_atom": 90}, {"atoms": "Si2–Si4", "group": "SiH₃", "length_ang": 2.357, "bond_order": 0.97, "charge": 0.41, "angle_from_the_leaving_atom": 87}, {"atoms": "Si2–O7", "group": "OH₂", "length_ang": 1.953, "bond_order": 0.41, "charge": -0.7, "hydrogen_bonds_accepted": 0, "angle_from_the_leaving_atom": 174}]}, {"point": "held point 2", "what": "No clearly lower saddle was found for this part, in which Si2–O5 breaks. So B3LYP-D4 held that bond at a series of lengths, and relaxed each structure from its neighbour, starting from an arrangement that the learned potential had searched for. All of that scan lies under a minimum with the bond whole, in another arrangement, so this is that minimum, with the bond held. Any barrier between the two arrangements isn't counted.", "scan's_lengths_ang": [2.2, 2.21, 2.37, 2.52], "scan's_B3LYP-D4_energies_above_a_minimum_with_the_bond_whole_kJ_per_mol": [-9.9, -10.7, -16.0, -19.4], "free_energy_at_25_C_kJ_per_mol": {"ωB97M-V": 70.3, "PBE0-D3(BJ)": 79.9, "r²SCAN-D4": 81.0, "LC-ωPBE-D3(BJ)": 74.2, "CCSD(T)": 81.5, "ωB97M-V in C-PCM": 68.3}, "energy_without_thermal_terms_by_ωB97M-V_kJ_per_mol": -3.1, "centre": "Si2", "centre's_charge": 0.37, "centre's_neighbours": [{"atoms": "Si2–O5", "group": "OH₂, which leaves", "length_ang": 2.181, "bond_order": 0.27, "charge": -0.72, "hydrogen_bonds_accepted": 0}, {"atoms": "Si2–Si1", "group": "SiH₃", "length_ang": 2.356, "bond_order": 0.97, "charge": 0.43, "angle_from_the_leaving_atom": 83}, {"atoms": "Si2–Si3", "group": "SiH₃", "length_ang": 2.348, "bond_order": 0.98, "charge": 0.43, "angle_from_the_leaving_atom": 90}, {"atoms": "Si2–Si4", "group": "SiH₃", "length_ang": 2.357, "bond_order": 0.97, "charge": 0.41, "angle_from_the_leaving_atom": 87}, {"atoms": "Si2–O7", "group": "OH₂", "length_ang": 1.953, "bond_order": 0.41, "charge": -0.7, "hydrogen_bonds_accepted": 0, "angle_from_the_leaving_atom": 174}]}, {"point": "the products' complex", "molecules": "Si₄H₁₀O + H₃O⁺ + 3 H₂O", "energy_without_thermal_terms_by_ωB97M-V_kJ_per_mol": -33.7, "centre": "Si2", "centre's_charge": 0.48, "centre's_neighbours": [{"atoms": "Si2–O5", "group": "OH₃, which leaves", "length_ang": 3.799, "bond_order": 0, "charge": -0.6, "hydrogen_bonds_accepted": 0}, {"atoms": "Si2–Si1", "group": "SiH₃", "length_ang": 2.355, "bond_order": 0.96, "charge": 0.36}, {"atoms": "Si2–Si3", "group": "SiH₃", "length_ang": 2.353, "bond_order": 0.96, "charge": 0.38}, {"atoms": "Si2–Si4", "group": "SiH₃", "length_ang": 2.348, "bond_order": 0.98, "charge": 0.4}, {"atoms": "Si2–O8", "group": "OH", "length_ang": 1.691, "bond_order": 0.71, "charge": -0.86, "hydrogen_bonds_accepted": 1}], "imaginary_modes_counted_as_real_per_cm": ["79i"]}], "barrier": {"range_over_the_methods_kJ_per_mol": 13.2, "that_range_as_percent_of_ωB97M-V's_barrier": 19, "by_ωB97M-V_it_runs": "from the separate reactants to held point 2", "its_parts_by_ωB97M-V_kJ_per_mol": {"energy_in_a_vacuum": -42.3, "the_continuum": 39.2, "zero_point_energy": 14.8, "thermal_enthalpy": -3.3, "minus_T_times_entropy": 61.9}, "the_same_rise_by_the_structures'_B3LYP-D4_kJ_per_mol": 82.1}, "rates": [{"celsius": 25, "barrier_by_ωB97M-V_kJ_per_mol": 70.3, "log10_of_the_rate_per_second_with_1_mol_per_L_of_etchant": {"ωB97M-V": 0.5, "PBE0-D3(BJ)": -1.2, "r²SCAN-D4": -1.4, "LC-ωPBE-D3(BJ)": -0.2, "CCSD(T)": -1.5, "ωB97M-V in C-PCM": 0.8}, "log10_of_the_dilute_rate_constant_from_the_separate_reactants_by_ωB97M-V_L_per_mol_s": 0.5}, {"celsius": 80, "barrier_by_ωB97M-V_kJ_per_mol": 81.3, "log10_of_the_rate_per_second_with_1_mol_per_L_of_etchant": {"ωB97M-V": 0.8, "PBE0-D3(BJ)": -0.6, "r²SCAN-D4": -0.8, "LC-ωPBE-D3(BJ)": 0.3, "CCSD(T)": -0.8, "ωB97M-V in C-PCM": 1.1}}, {"celsius": 160, "barrier_by_ωB97M-V_kJ_per_mol": 97.2, "log10_of_the_rate_per_second_with_1_mol_per_L_of_etchant": {"ωB97M-V": 1.2, "PBE0-D3(BJ)": 0.1, "r²SCAN-D4": -0.1, "LC-ωPBE-D3(BJ)": 0.8, "CCSD(T)": -0.1, "ωB97M-V in C-PCM": 1.5}}], "another_path": {"mechanism": "direct: no adduct of the new group was found to lie on the path", "points": ["the reactants' complex", {"point": "saddle 1", "what": "Between the two ends of its descents, Si2–O7 forms, Si2–O5 breaks and H24 moves from O7 to O6.", "unstable_mode_per_cm": "112i", "that_mode_mostly_changes": ["O6–H24"], "free_energy_at_25_C_kJ_per_mol": {"ωB97M-V": 74.6, "PBE0-D3(BJ)": 82.8, "r²SCAN-D4": 87.0, "LC-ωPBE-D3(BJ)": 74.5, "CCSD(T)": 81.7, "ωB97M-V in C-PCM": 91.9}, "energy_without_thermal_terms_by_ωB97M-V_kJ_per_mol": 17.1, "centre": "Si2", "centre's_charge": 0.39, "centre's_neighbours": [{"atoms": "Si2–O5", "group": "OH₂, which leaves", "length_ang": 1.842, "bond_order": 0.5, "charge": -0.7, "hydrogen_bonds_accepted": 0}, {"atoms": "Si2–Si1", "group": "SiH₃", "length_ang": 2.35, "bond_order": 0.98, "charge": 0.43, "angle_from_the_leaving_atom": 97}, {"atoms": "Si2–Si3", "group": "SiH₃", "length_ang": 2.348, "bond_order": 0.98, "charge": 0.44, "angle_from_the_leaving_atom": 100}, {"atoms": "Si2–Si4", "group": "SiH₃", "length_ang": 2.352, "bond_order": 0.98, "charge": 0.42, "angle_from_the_leaving_atom": 99}, {"atoms": "Si2–O7", "group": "OH₂", "length_ang": 2.545, "bond_order": 0.13, "charge": -0.74, "hydrogen_bonds_accepted": 0, "angle_from_the_leaving_atom": 175}], "other_changing_bonds": [{"atoms": "O6–H24", "length_ang": 3.072, "bond_order": 0}], "other_imaginary_modes_counted_as_real_per_cm": ["22i"]}, "the products' complex"], "barrier_at_25_C_kJ_per_mol": {"ωB97M-V": 74.6, "PBE0-D3(BJ)": 82.8, "r²SCAN-D4": 87.0, "LC-ωPBE-D3(BJ)": 74.5, "CCSD(T)": 81.7, "ωB97M-V in C-PCM": 91.9}}, "starts_in_the_search": 9858, "doubts": ["Some of these results are doubtful; see the notes after them."], "series": ["Si–OH, with H or SiH₃ on the centre, in which what changes is the number of SiH₃ groups on the centre", "Si(SiH₃)₃–OH with each etchant"], "structures_ang": {"the separate cluster": ["O 1.769 0.957 -0.796", "Si 0.400 0.199 -0.180", "Si 0.738 -2.098 -0.523", "Si 0.139 0.630 2.121", "Si -1.545 0.896 -1.312", "H 1.812 1.925 -0.749", "H 1.955 -2.570 0.191", "H -0.440 -2.839 0.001", "H 0.890 -2.403 -1.970", "H 1.317 0.153 2.893", "H -0.026 2.088 2.373", "H -1.073 -0.075 2.619", "H -1.761 2.358 -1.143", "H -2.724 0.178 -0.758", "H -1.449 0.602 -2.767"], "the reactants' complex": ["Si 3.300 -1.437 -0.331", "Si 1.475 -0.053 0.214", "Si 2.169 2.166 0.546", "Si 0.391 -0.876 2.136", "O 0.375 -0.019 -1.069", "O -2.053 2.570 1.193", "O -3.265 -0.632 -1.317", "O -1.774 1.426 -1.101", "O -1.038 -2.280 -1.484", "H 3.996 -0.940 -1.547", "H 4.263 -1.452 0.802", "H 2.840 -2.829 -0.584", "H 1.003 3.035 0.853", "H 3.115 2.204 1.691", "H 2.854 2.695 -0.663", "H -0.704 0.041 2.553", "H -0.200 -2.213 1.858", "H 1.357 -1.004 3.259", "H -0.076 -0.880 -1.281", "H -1.647 2.030 1.892", "H -0.871 0.959 -1.089", "H -2.982 2.664 1.457", "H -2.567 -1.321 -1.425", "H -3.800 -0.670 -2.125", "H -1.907 1.865 -0.185", "H -2.454 0.653 -1.197", "H -0.931 -2.919 -0.760", "H -0.871 -2.784 -2.296"], "held point 1": ["Si 1.465 1.289 -0.967", "Si -0.143 -0.433 -0.926", "Si -0.125 -1.764 -2.860", "Si -1.459 -1.308 0.823", "O 1.516 -1.595 -0.117", "O -1.730 2.532 0.281", "O -1.530 0.782 -1.569", "O 1.817 -0.399 2.271", "O -0.240 1.619 2.390", "H 2.575 0.825 -1.839", "H 0.884 2.524 -1.550", "H 2.018 1.598 0.372", "H 0.780 -1.184 -3.886", "H 0.341 -3.135 -2.525", "H -1.499 -1.841 -3.424", "H -2.629 -0.436 1.094", "H -0.697 -1.527 2.074", "H -1.962 -2.629 0.353", "H 1.721 -1.284 0.808", "H 1.472 -2.565 -0.086", "H -1.371 3.399 0.035", "H -1.192 2.229 1.058", "H -2.397 0.426 -1.833", "H -1.692 1.535 -0.883", "H 1.726 -0.980 3.044", "H 2.684 0.024 2.376", "H 0.465 0.937 2.351", "H -0.800 1.359 3.137"], "intermediate 1": ["Si 1.465 1.289 -0.967", "Si -0.143 -0.433 -0.926", "Si -0.125 -1.764 -2.860", "Si -1.459 -1.308 0.823", "O 1.516 -1.595 -0.117", "O -1.730 2.532 0.281", "O -1.530 0.782 -1.569", "O 1.817 -0.399 2.271", "O -0.240 1.619 2.390", "H 2.575 0.825 -1.839", "H 0.884 2.524 -1.550", "H 2.018 1.598 0.372", "H 0.780 -1.184 -3.886", "H 0.341 -3.135 -2.525", "H -1.499 -1.841 -3.424", "H -2.629 -0.436 1.094", "H -0.697 -1.527 2.074", "H -1.962 -2.629 0.353", "H 1.721 -1.284 0.808", "H 1.472 -2.565 -0.086", "H -1.371 3.399 0.035", "H -1.192 2.229 1.058", "H -2.397 0.426 -1.833", "H -1.692 1.535 -0.883", "H 1.726 -0.980 3.044", "H 2.684 0.024 2.376", "H 0.465 0.937 2.351", "H -0.800 1.359 3.137"], "held point 2": ["Si 1.465 1.289 -0.967", "Si -0.143 -0.433 -0.926", "Si -0.125 -1.764 -2.860", "Si -1.459 -1.308 0.823", "O 1.516 -1.595 -0.117", "O -1.730 2.532 0.281", "O -1.530 0.782 -1.569", "O 1.817 -0.399 2.271", "O -0.240 1.619 2.390", "H 2.575 0.825 -1.839", "H 0.884 2.524 -1.550", "H 2.018 1.598 0.372", "H 0.780 -1.184 -3.886", "H 0.341 -3.135 -2.525", "H -1.499 -1.841 -3.424", "H -2.629 -0.436 1.094", "H -0.697 -1.527 2.074", "H -1.962 -2.629 0.353", "H 1.721 -1.284 0.808", "H 1.472 -2.565 -0.086", "H -1.371 3.399 0.035", "H -1.192 2.229 1.058", "H -2.397 0.426 -1.833", "H -1.692 1.535 -0.883", "H 1.726 -0.980 3.044", "H 2.684 0.024 2.376", "H 0.465 0.937 2.351", "H -0.800 1.359 3.137"], "the products' complex": ["Si 1.649 0.060 1.659", "Si 0.724 -1.311 -0.018", "Si 0.443 -3.498 0.804", "Si 2.078 -1.298 -1.936", "O -1.068 1.673 -1.540", "O -2.531 -0.095 1.466", "O -2.555 2.457 0.376", "O -0.770 -0.677 -0.491", "O 1.195 2.906 -1.547", "H 1.925 1.424 1.131", "H 2.923 -0.523 2.156", "H 0.701 0.185 2.799", "H 1.765 -4.046 1.210", "H -0.458 -3.499 1.987", "H -0.144 -4.383 -0.237", "H 2.212 0.082 -2.470", "H 3.427 -1.808 -1.573", "H 1.505 -2.168 -2.997", "H -0.178 2.178 -1.526", "H -3.363 -0.594 1.490", "H -2.154 -0.184 2.358", "H -1.685 2.072 -0.813", "H -3.451 2.727 0.120", "H -2.660 1.600 0.853", "H -0.891 0.724 -1.221", "H -1.445 -0.555 0.231", "H 1.709 2.682 -0.753", "H 1.098 3.872 -1.519"], "saddle 1": ["Si 1.228 1.397 -0.898", "Si 0.232 -0.729 -0.795", "Si 0.233 -1.940 -2.807", "Si -1.521 -1.190 0.703", "O 1.607 -1.584 0.082", "O -2.235 2.784 0.972", "O -1.525 0.519 -2.149", "O 2.311 -0.807 2.344", "O -0.070 1.930 2.555", "H 1.971 1.501 -2.181", "H 0.217 2.476 -0.831", "H 2.191 1.545 0.224", "H 0.858 -1.135 -3.886", "H 1.012 -3.194 -2.623", "H -1.158 -2.284 -3.192", "H -2.674 -0.275 0.528", "H -1.003 -1.071 2.092", "H -1.973 -2.590 0.489", "H 1.903 -1.264 1.048", "H 1.690 -2.554 0.037", "H -1.481 2.419 1.484", "H -2.702 2.005 0.635", "H -2.312 0.014 -2.410", "H -1.879 1.302 -1.695", "H 1.596 -0.911 2.994", "H 2.504 0.146 2.322", "H 0.259 1.018 2.552", "H 0.720 2.473 2.404"]}, "notes_on_the_results": {"doubts": ["The highest point of the climb is held point 2, and no saddle, so the barrier is only a rough one."]}, "run_times": ["search by a learned potential (OrbMol-v2) plus a model of solvation (28 atoms): 797 s on 32 vCPUs (AMD EPYC).", "convergence of saddles, with the descents to their ends, by B3LYP-D4 in C-PCM water, in PySCF, 3 runs (28 atoms): 860 to 3,597 s each on 8 vCPUs (AMD EPYC, Intel Xeon).", "relaxation of the lowest candidates by B3LYP-D4 in C-PCM water, in PySCF, 7 runs (28 atoms): 48 to 2,212 s each on 8 vCPUs (AMD EPYC, Intel Xeon).", "vibrations by B3LYP-D4 in C-PCM water, in PySCF, 6 runs (15 to 28 atoms): 125 to 1,662 s each on 16 vCPUs (AMD EPYC, Intel Xeon).", "def2-TZVPD single points in PySCF, in four functionals in SMD water, and in ωB97M-V also in C-PCM and a vacuum, 10 runs (3 to 28 atoms): 18 to 912 s each on 4 vCPUs (AMD EPYC, Intel Xeon).", "search by a learned potential (OrbMol-v2) plus a model of solvation, 5 runs (13 to 28 atoms): 21 to 854 s each on 16 vCPUs (AMD EPYC, Intel Xeon).", "relaxed scan of a bond by B3LYP-D4 in C-PCM water, in PySCF, 2 runs (28 atoms): 202 to 302 s each on 8 vCPUs (Intel Xeon).", "relaxation of the lowest candidates by B3LYP-D4 in C-PCM water, in PySCF, 3 runs (3 to 15 atoms): 17 to 107 s each on 4 vCPUs (AMD EPYC).", "vibrations by B3LYP-D4 in C-PCM water, in PySCF, 2 runs (3 to 13 atoms): 7 to 149 s each on 4 vCPUs (AMD EPYC, Intel Xeon).", "search by a learned potential (OrbMol-v2) plus a model of solvation (3 atoms): 10 s on 4 vCPUs (AMD EPYC)."]}